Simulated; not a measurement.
{"material": "P6₃/mmc BN(0001) on Cmme Pb₂OClF(001)", "family": "junctions of semiconductors and insulators", "design": {"substrate": "Pb2OClF", "film": "BN", "fit": 1}, "method": "One abrupt interface between two stoichiometric slabs in vacuum, at 0 K, with the film strained to the substrate. Indices are on the axes of each space group's standard setting. Each crystal was relaxed beforehand in r²SCAN+rVV10 in VASP. The learned potential PET-MAD ranked its faces and endings, and with D3 chose the arrangement, and but for magnetic metals and some other magnets set the film's thinning and inner displacements and each slab's far face, which DFT holds as they are. r²SCAN+rVV10 in our DFT code (PAW, 480 eV, dipole correction) relaxed up to 6 Å on each side of the interface, and the same atoms of each slab alone, for up to three pairs of endings. The values are those of the pair with the highest work of separation less the cost of its two cuts, which is the potential's less what the bare slabs gain in DFT. Band edges are those of the unstrained bulk crystals in HSE06, plus any spin–orbit shift from r²SCAN in VASP, lined up by the atoms' potentials in each slab's middle, and followed to the interface along any field there.", "check_against_measurements": {"summary": "The valence offsets were compared with published measurements on 103 pairs, whatever face was measured, and the conduction offsets on 40, many of them derived from measured gaps. They were 0.91 and 0.93 eV off (root mean square). Half of the valence offsets were within 0.38 eV, but 19 missed by over 1 eV, and the worst by 3.9 eV. Sorted afterwards, those with a face that is said to be made neutral by a partly filled plane, or with a warning of a field, did no better than predicting no change, and those with a gap of over 6 eV were about 1.2 eV off. The work and the dipole are unchecked. About a fifth of the library was added after this comparison: most of its magnets, ordered alloys and semimetals, every crystal of over 24 atoms, and those with Pr, Nd or a noble gas.", "properties": {"valence offset": {"bar": "missed, with a mean error in a change of 0.92 eV, against a bar of 0.35 and 1.76 for predicting no change", "least_change_taken_as_resolved": "0.95 eV"}, "conduction offset": {"bar": "missed, with a mean error in a change of 0.70 eV, against a bar of 0.35 and 1.42 for predicting no change", "least_change_taken_as_resolved": "0.95 eV"}}}, "known_limit": "Our DFT code often warns that a k-mesh, which is shifted off Γ, lacks the crystal's symmetry. For 107 bulk crystals with that warning, the HSE06 gaps were within 0.1 eV of VASP's. Its effect on the slabs is untested.", "warnings": ["Nothing tests how far the two crystals would react in time, or whether this interface could be grown. Other faces, endings or oxygen contents can give very different values."], "caution": "Some of these results are doubtful; see the notes after them.", "substrate": {"formula": "Pb2OClF", "space_group": "Cmme", "lattice_lengths_A": [5.727, 12.467, 5.735], "face": "(001)", "cells_in_the_ending": 1, "outer_planes_before_relaxing": "F, Pb₂Cl at 1.6 Å, O₂ at 2.9 Å (the cut goes through a plane of F₂, and leaves it partly filled, with F)", "on_the_relaxed_bare_face": "each element's outermost atom lies at a depth of 0.0 Å for F, 1.4 Å for Pb, 1.5 Å for Cl and 2.6 Å for O", "hse06_gap_eV": 3.34, "r2scan_rvv10_gap_without_spin_orbit_coupling_eV": 2.87, "spin_orbit_coupling_included": true, "bare_ionisation_energy_eV": 7.16, "bare_electron_affinity_eV": 3.82}, "film": {"formula": "BN", "space_group": "P6_3/mmc", "lattice_lengths_A": [2.502, 2.502, 6.471], "face": "(0001)", "cells_in_the_ending": 1, "outer_planes_before_relaxing": "BN, BN at 3.2 Å", "on_the_relaxed_bare_face": "each element's outermost atom lies at a depth of 0.0 Å for N and 0.0 Å for B", "note": "The lattice lengths are the unstrained crystal's, and the bare levels the strained film's.", "hse06_gap_eV": 5.52, "r2scan_rvv10_gap_without_spin_orbit_coupling_eV": 4.72, "spin_orbit_coupling_included": false, "bare_ionisation_energy_eV": 6.71, "bare_electron_affinity_eV": 1.19}, "fit": "13 cells of BN(0001) on 2 of Pb₂OClF(001), with [4-510] along [1-10], in 71.4 Å² and 236 atoms; the film is strained by +4.1% and −2.7% in the plane and +0.7% along its normal", "values": {"valence_offset_eV": 0.28, "conduction_offset_eV": 2.47, "work_of_separation_J_per_m2": 0.27, "shortest_distance_across_A": 2.51, "interface_dipole_eV": -0.16, "alignment": "staggered (type II), with the lower conduction edge in Pb₂OClF and the higher valence edge in BN"}, "standard_errors": {}, "definitions": {"valence_offset_eV": "The film's valence edge less the substrate's.", "conduction_offset_eV": "The film's conduction edge less the substrate's.", "work_of_separation_J_per_m2": "The energy to part the interface into two relaxed slabs, with the film still strained.", "shortest_distance_across_A": "The shortest distance between an atom of the substrate and one of the film.", "interface_dipole_eV": "How far joining raises the film's levels against the substrate's, from where a common vacuum level puts them."}, "search": ["the learned potential PET-MAD, with D3's dispersion, relaxed 32 placings, and has a work of separation of 0.27 J/m² for this one", "Pb₂OClF ends, before relaxing and in one cell of its face, in F, Pb₂Cl at 1.6 Å, O₂ at 2.9 Å (the cut goes through a plane of F₂, and leaves it partly filled, with F)", "BN ends, before relaxing and in one cell of its face, in BN, BN at 3.2 Å"], "other_endings": [], "bonding": "shortest distance across 2.51 Å (B–F, the film's atom first); contacts within 1.17 times their covalent radii and 0.7 Å of both atoms' shortest: none", "structure": {"cell_A": [[-2.863, 6.234, 0.0], [-8.59, -6.234, 0.0], [0.0, 0.0, 56.0]], "symbols": "F Cl Pb Pb O O Pb Pb Cl F F Cl Pb Pb O O Pb Pb Cl F F Cl Pb Pb O O Pb Pb Cl F F Cl Pb Pb O O Pb Pb Cl F F Cl Pb Pb O O Pb Pb Cl F F Cl Pb Pb O O Pb Pb Cl F F Cl Pb Pb O O Pb Pb Cl F F Cl Pb Pb O O Pb Pb Cl F B N B N B N B N B N B N B N B N B N B N B N B N B N B N B N B N B N B N B N B N B N B N B N B N B N B N B N B N B N B N B N B N B N B N B N B N B N B N B N B N B N B N B N B N B N B N B N B N B N B N B N B N B N B N B N B N B N B N B N B N B N B N B N B N B N B N B N B N B N B N B N B N B N B N B N B N B N B N", "substrate_atoms": 80, "positions_from_the_learned_potential_A": [[-4.26, -0.02, 7.16], [-8.59, -3.11, 8.68], [-2.98, 1.28, 8.55], [-2.74, 4.95, 8.55], [-4.29, 0.0, 9.91], [-1.43, 0.0, 9.74], [-8.54, -1.3, 11.12], [-8.64, -4.93, 11.12], [-2.86, 3.13, 11.09], [-4.29, -0.0, 12.74], [-1.43, 0.0, 12.74], [-8.59, -3.12, 14.33], [-2.86, 1.3, 14.34], [-2.86, 4.93, 14.34], [-4.29, -0.0, 15.61], [-1.43, 0.0, 15.61], [-8.59, -1.3, 16.88], [-8.59, -4.93, 16.88], [-2.86, 3.12, 16.89], [-4.29, -0.0, 18.48], [-1.43, 0.0, 18.48], [-8.59, -3.12, 20.06], [-2.86, 1.3, 20.07], [-2.86, 4.93, 20.07], [-4.29, -0.0, 21.34], [-1.43, 0.0, 21.34], [-8.59, -1.3, 22.61], [-8.59, -4.93, 22.61], [-2.86, 3.12, 22.62], [-4.29, -0.0, 24.21], [-1.43, 0.0, 24.21], [-8.59, -3.12, 25.82], [-2.92, 1.31, 25.84], [-2.84, 4.93, 25.8], [-4.31, 0.0, 27.2], [-1.45, 0.0, 27.03], [-8.54, -1.3, 28.37], [-8.66, -4.95, 28.36], [-2.87, 3.06, 28.32], [-1.04, -0.28, 29.68], [-9.99, -0.02, 7.16], [-5.73, 3.12, 8.68], [-8.71, 1.28, 8.55], [-5.6, -1.28, 8.55], [-10.02, 0.0, 9.91], [-7.16, 0.0, 9.74], [-2.81, -1.3, 11.12], [-5.78, 1.3, 11.12], [-5.72, -3.1, 11.09], [-10.02, -0.0, 12.74], [-7.16, -0.0, 12.74], [-5.73, 3.12, 14.33], [-8.59, 1.3, 14.34], [-5.73, -1.3, 14.34], [-10.02, -0.0, 15.61], [-7.16, -0.0, 15.61], [-2.86, -1.3, 16.88], [-5.73, 1.3, 16.88], [-5.73, -3.12, 16.89], [-10.02, -0.0, 18.48], [-7.16, -0.0, 18.48], [-5.73, 3.12, 20.06], [-8.59, 1.3, 20.07], [-5.73, -1.3, 20.07], [-10.02, -0.0, 21.34], [-7.16, -0.0, 21.34], [-2.86, -1.3, 22.61], [-5.73, 1.3, 22.61], [-5.73, -3.12, 22.62], [-10.02, -0.0, 24.21], [-7.16, -0.0, 24.21], [-5.73, 3.11, 25.97], [-8.63, 1.29, 25.8], [-5.68, -1.31, 25.83], [-10.03, -0.01, 27.17], [-7.16, -0.02, 27.03], [-2.73, -1.28, 28.39], [-5.89, 1.27, 28.39], [-5.72, -3.05, 28.3], [-7.63, 0.3, 29.66], [-8.82, -0.68, 48.84], [-7.78, 0.3, 48.84], [-7.81, 0.26, 45.49], [-8.85, -0.71, 45.49], [-8.84, -0.68, 42.12], [-7.8, 0.29, 42.12], [-7.8, 0.29, 38.86], [-8.84, -0.69, 38.87], [-8.8, -0.65, 35.51], [-7.75, 0.32, 35.5], [-7.76, 0.31, 32.12], [-8.8, -0.67, 32.16], [-9.48, -3.07, 48.84], [-8.44, -2.1, 48.84], [-8.47, -2.13, 45.49], [-9.51, -3.11, 45.49], [-9.5, -3.08, 42.12], [-8.46, -2.1, 42.12], [-8.46, -2.11, 38.86], [-9.5, -3.09, 38.87], [-9.46, -3.05, 35.51], [-8.42, -2.08, 35.51], [-8.42, -2.09, 32.15], [-9.46, -3.07, 32.15], [-5.73, 2.2, 48.84], [-4.69, 3.18, 48.84], [-4.73, 3.14, 45.49], [-5.77, 2.17, 45.49], [-5.75, 2.2, 42.12], [-4.71, 3.17, 42.12], [-4.71, 3.16, 38.86], [-5.76, 2.19, 38.87], [-5.71, 2.23, 35.5], [-4.67, 3.2, 35.51], [-4.67, 3.18, 32.13], [-5.72, 2.21, 32.08], [-6.4, -0.2, 48.84], [-5.35, 0.78, 48.84], [-5.39, 0.74, 45.49], [-6.43, -0.23, 45.49], [-6.42, -0.2, 42.12], [-5.37, 0.77, 42.12], [-5.38, 0.76, 38.86], [-6.42, -0.21, 38.87], [-6.37, -0.17, 35.5], [-5.33, 0.8, 35.5], [-5.34, 0.78, 32.11], [-6.37, -0.19, 32.15], [-7.06, -2.59, 48.84], [-6.02, -1.62, 48.84], [-6.05, -1.65, 45.49], [-7.09, -2.63, 45.49], [-7.08, -2.6, 42.12], [-6.04, -1.63, 42.12], [-6.04, -1.63, 38.86], [-7.08, -2.61, 38.87], [-7.03, -2.57, 35.5], [-5.99, -1.59, 35.5], [-6.0, -1.61, 32.12], [-7.04, -2.59, 32.12], [-7.72, -4.99, 48.84], [-6.68, -4.02, 48.84], [-6.71, -4.05, 45.49], [-7.75, -5.02, 45.49], [-7.74, -5.0, 42.12], [-6.7, -4.02, 42.12], [-6.7, -4.03, 38.86], [-7.74, -5.0, 38.87], [-7.7, -4.97, 35.51], [-6.65, -3.99, 35.5], [-6.65, -4.01, 32.13], [-7.7, -4.98, 32.14], [-3.31, 2.68, 48.84], [-2.27, 3.65, 48.84], [-2.31, 3.62, 45.49], [-3.35, 2.65, 45.49], [-3.33, 2.68, 42.12], [-2.29, 3.65, 42.12], [-2.29, 3.64, 38.86], [-3.33, 2.67, 38.87], [-3.29, 2.71, 35.52], [-2.25, 3.68, 35.51], [-2.25, 3.66, 32.18], [-3.29, 2.69, 32.17], [-3.97, 0.28, 48.84], [-2.93, 1.26, 48.84], [-2.97, 1.22, 45.49], [-4.01, 0.25, 45.49], [-3.99, 0.28, 42.12], [-2.95, 1.25, 42.12], [-2.95, 1.24, 38.86], [-3.99, 0.27, 38.87], [-3.95, 0.31, 35.51], [-2.91, 1.28, 35.51], [-2.91, 1.27, 32.16], [-3.95, 0.29, 32.1], [-4.63, -2.11, 48.84], [-3.59, -1.14, 48.84], [-3.63, -1.17, 45.49], [-4.67, -2.15, 45.49], [-4.65, -2.12, 42.12], [-3.61, -1.15, 42.12], [-3.61, -1.15, 38.86], [-4.65, -2.13, 38.87], [-4.61, -2.09, 35.5], [-3.57, -1.11, 35.51], [-3.57, -1.13, 32.11], [-4.61, -2.11, 32.09], [-8.16, 1.72, 48.84], [-7.12, 2.7, 48.84], [-7.15, 2.66, 45.49], [-8.19, 1.69, 45.49], [-8.18, 1.72, 42.12], [-7.14, 2.69, 42.12], [-7.14, 2.68, 38.86], [-8.18, 1.71, 38.87], [-8.14, 1.75, 35.5], [-7.09, 2.72, 35.5], [-7.1, 2.7, 32.1], [-8.14, 1.73, 32.14], [-1.55, 0.76, 48.84], [-9.1, -4.5, 48.84], [-9.13, -4.53, 45.49], [-1.58, 0.73, 45.49], [-1.57, 0.76, 42.12], [-9.12, -4.5, 42.12], [-9.12, -4.51, 38.86], [-1.57, 0.75, 38.87], [-1.53, 0.79, 35.51], [-9.08, -4.47, 35.52], [-9.08, -4.49, 32.18], [-1.53, 0.77, 32.23], [-5.07, 4.6, 48.84], [-1.17, -0.66, 48.84], [-1.2, -0.69, 45.49], [-5.11, 4.57, 45.49], [-5.09, 4.59, 42.12], [-1.19, -0.67, 42.12], [-1.19, -0.67, 38.86], [-5.09, 4.59, 38.87], [-5.05, 4.63, 35.51], [-1.15, -0.64, 35.51], [-1.15, -0.65, 32.16], [-5.05, 4.61, 32.13], [-2.65, 5.08, 48.84], [-10.2, -0.18, 48.84], [-10.23, -0.21, 45.49], [-2.69, 5.05, 45.49], [-2.67, 5.07, 42.12], [-10.22, -0.19, 42.12], [-10.22, -0.19, 38.86], [-2.67, 5.07, 38.87], [-2.63, 5.1, 35.51], [-10.18, -0.16, 35.51], [-10.18, -0.18, 32.17], [-2.63, 5.09, 32.21]], "relaxed_positions_A": [[-4.26, -0.02, 7.16], [-8.59, -3.11, 8.68], [-2.98, 1.28, 8.55], [-2.74, 4.95, 8.55], [-4.29, 0.0, 9.91], [-1.43, 0.0, 9.74], [-8.54, -1.3, 11.12], [-8.64, -4.93, 11.12], [-2.86, 3.13, 11.09], [-4.29, 0.0, 12.74], [-1.43, 0.0, 12.74], [-8.59, -3.12, 14.33], [-2.86, 1.3, 14.34], [-2.86, 4.93, 14.34], [-4.29, 0.0, 15.61], [-1.43, 0.0, 15.61], [-8.59, -1.3, 16.88], [-8.59, -4.93, 16.88], [-2.86, 3.12, 16.89], [-4.29, 0.0, 18.48], [-1.43, 0.0, 18.48], [-8.59, -3.12, 20.06], [-2.86, 1.3, 20.07], [-2.86, 4.93, 20.07], [-4.29, 0.0, 21.34], [-1.43, 0.0, 21.34], [-8.59, -1.3, 22.61], [-8.59, -4.93, 22.61], [-2.86, 3.12, 22.62], [-4.29, 0.0, 24.21], [-1.43, 0.0, 24.21], [-8.59, -3.12, 25.8], [-2.91, 1.31, 25.84], [-2.84, 4.94, 25.81], [-4.29, 0.0, 27.18], [-1.43, 0.02, 27.03], [-8.53, -1.29, 28.36], [-8.65, -4.94, 28.37], [-2.88, 3.04, 28.29], [-1.0, -0.28, 29.66], [-9.99, -0.02, 7.16], [-5.73, 3.12, 8.68], [-8.71, 1.28, 8.55], [-5.6, -1.28, 8.55], [-10.02, 0.0, 9.91], [-7.16, 0.0, 9.74], [-2.81, -1.3, 11.12], [-5.78, 1.3, 11.12], [-5.72, -3.1, 11.09], [-10.02, 0.0, 12.74], [-7.16, 0.0, 12.74], [-5.73, 3.12, 14.33], [-8.59, 1.3, 14.34], [-5.73, -1.3, 14.34], [-10.02, 0.0, 15.61], [-7.16, 0.0, 15.61], [-2.86, -1.3, 16.88], [-5.73, 1.3, 16.88], [-5.73, -3.12, 16.89], [-10.02, 0.0, 18.48], [-7.16, 0.0, 18.48], [-5.73, 3.12, 20.06], [-8.59, 1.3, 20.07], [-5.73, -1.3, 20.07], [-10.02, 0.0, 21.34], [-7.16, 0.0, 21.34], [-2.86, -1.3, 22.61], [-5.73, 1.3, 22.61], [-5.73, -3.12, 22.62], [-10.02, 0.0, 24.21], [-7.16, 0.0, 24.21], [-5.72, 3.11, 25.96], [-8.62, 1.29, 25.81], [-5.67, -1.31, 25.84], [-10.02, 0.0, 27.16], [-7.15, -0.02, 27.02], [-2.71, -1.27, 28.39], [-5.88, 1.28, 28.38], [-5.72, -3.03, 28.29], [-7.62, 0.31, 29.64], [-8.84, -0.72, 48.68], [-7.8, 0.25, 48.68], [-7.84, 0.22, 45.33], [-8.88, -0.75, 45.33], [-8.87, -0.72, 41.96], [-7.82, 0.25, 41.96], [-7.82, 0.24, 38.7], [-8.87, -0.73, 38.7], [-8.78, -0.64, 35.45], [-7.74, 0.33, 35.44], [-7.77, 0.3, 32.14], [-8.82, -0.68, 32.17], [-9.51, -3.12, 48.68], [-8.47, -2.14, 48.68], [-8.5, -2.18, 45.33], [-9.54, -3.15, 45.33], [-9.53, -3.12, 41.96], [-8.49, -2.15, 41.96], [-8.49, -2.16, 38.7], [-9.53, -3.13, 38.7], [-9.44, -3.04, 35.45], [-8.4, -2.06, 35.45], [-8.44, -2.1, 32.18], [-9.48, -3.07, 32.18], [-5.76, 2.16, 48.68], [-4.72, 3.13, 48.68], [-4.76, 3.1, 45.33], [-5.8, 2.12, 45.33], [-5.78, 2.15, 41.96], [-4.74, 3.13, 41.96], [-4.74, 3.12, 38.7], [-5.78, 2.14, 38.7], [-5.69, 2.24, 35.43], [-4.65, 3.21, 35.44], [-4.69, 3.18, 32.13], [-5.73, 2.2, 32.1], [-6.42, -0.24, 48.68], [-5.38, 0.73, 48.68], [-5.42, 0.7, 45.33], [-6.46, -0.27, 45.33], [-6.44, -0.24, 41.96], [-5.4, 0.73, 41.96], [-5.4, 0.72, 38.7], [-6.44, -0.25, 38.7], [-6.36, -0.16, 35.43], [-5.32, 0.81, 35.43], [-5.35, 0.77, 32.13], [-6.39, -0.2, 32.17], [-7.08, -2.64, 48.68], [-6.04, -1.66, 48.68], [-6.08, -1.7, 45.33], [-7.12, -2.67, 45.33], [-7.1, -2.64, 41.96], [-6.06, -1.67, 41.96], [-6.06, -1.68, 38.7], [-7.1, -2.65, 38.7], [-7.02, -2.56, 35.44], [-5.97, -1.59, 35.43], [-6.01, -1.62, 32.15], [-7.05, -2.59, 32.15], [-7.74, -5.03, 48.68], [-6.7, -4.06, 48.68], [-6.74, -4.09, 45.33], [-7.78, -5.07, 45.33], [-7.76, -5.04, 41.96], [-6.72, -4.07, 41.96], [-6.72, -4.07, 38.7], [-7.76, -5.05, 38.7], [-7.68, -4.96, 35.45], [-6.64, -3.98, 35.44], [-6.67, -4.02, 32.16], [-7.72, -4.99, 32.16], [-3.34, 2.64, 48.68], [-2.3, 3.61, 48.68], [-2.33, 3.58, 45.33], [-3.37, 2.6, 45.33], [-3.36, 2.63, 41.96], [-2.32, 3.61, 41.96], [-2.32, 3.6, 38.7], [-3.36, 2.62, 38.7], [-3.27, 2.72, 35.44], [-2.23, 3.69, 35.45], [-2.27, 3.66, 32.19], [-3.31, 2.68, 32.17], [-4.0, 0.24, 48.68], [-2.96, 1.21, 48.68], [-2.99, 1.18, 45.33], [-4.03, 0.21, 45.33], [-4.02, 0.23, 41.96], [-2.98, 1.21, 41.96], [-2.98, 1.2, 38.7], [-4.02, 0.23, 38.7], [-3.93, 0.32, 35.44], [-2.89, 1.29, 35.44], [-2.92, 1.26, 32.17], [-3.97, 0.28, 32.1], [-4.66, -2.16, 48.68], [-3.62, -1.18, 48.68], [-3.65, -1.22, 45.33], [-4.7, -2.19, 45.33], [-4.68, -2.16, 41.96], [-3.64, -1.19, 41.96], [-3.64, -1.2, 38.7], [-4.68, -2.17, 38.7], [-4.59, -2.08, 35.43], [-3.55, -1.1, 35.43], [-3.59, -1.14, 32.12], [-4.63, -2.12, 32.12], [-8.18, 1.68, 48.68], [-7.14, 2.65, 48.68], [-7.18, 2.62, 45.33], [-8.22, 1.64, 45.33], [-8.2, 1.67, 41.96], [-7.16, 2.65, 41.96], [-7.16, 2.64, 38.7], [-8.2, 1.67, 38.7], [-8.12, 1.76, 35.44], [-7.08, 2.73, 35.43], [-7.12, 2.69, 32.13], [-8.16, 1.72, 32.17], [-1.58, 0.72, 48.68], [-9.13, -4.54, 48.68], [-9.16, -4.57, 45.33], [-1.61, 0.69, 45.33], [-1.6, 0.71, 41.96], [-9.15, -4.55, 41.96], [-9.15, -4.55, 38.7], [-1.6, 0.71, 38.7], [-1.51, 0.8, 35.45], [-9.06, -4.46, 35.45], [-9.1, -4.5, 32.2], [-1.55, 0.77, 32.23], [-5.1, 4.56, 48.68], [-1.2, -0.71, 48.68], [-1.23, -0.74, 45.33], [-5.14, 4.52, 45.33], [-5.12, 4.55, 41.96], [-1.22, -0.71, 41.96], [-1.22, -0.72, 38.7], [-5.12, 4.54, 38.7], [-5.03, 4.63, 35.44], [-1.13, -0.63, 35.45], [-1.16, -0.66, 32.17], [-5.07, 4.6, 32.13], [-2.68, 5.04, 48.68], [-10.23, -0.23, 48.68], [-10.26, -0.26, 45.33], [-2.71, 5.0, 45.33], [-2.7, 5.03, 41.96], [-10.25, -0.23, 41.96], [-10.25, -0.24, 38.7], [-2.7, 5.02, 38.7], [-2.61, 5.11, 35.45], [-10.16, -0.15, 35.45], [-10.2, -0.19, 32.19], [-2.65, 5.08, 32.22]], "largest_force_eV_per_A": 0.119}, "notes_on_the_results": {"warnings": ["Pb₂OClF's bare levels, and so the dipole, are those of its partly filled plane, and may be far from a real surface's. So may the line-up, where the crystals hardly bond."]}, "run_times": ["structure search with the learned potential PET-MAD and D3 (236 atoms): 1,307 s on 16 vCPUs (AMD EPYC).", "r²SCAN+rVV10 potentials and edges of a bulk crystal in our DFT code, 2 runs (4 to 10 atoms): 3 to 8 s each on 16 vCPUs (AMD EPYC).", "HSE06 band edges of a bulk crystal in our DFT code, 2 runs (4 to 10 atoms): 4 to 8 s each on 16 vCPUs (AMD EPYC).", "r²SCAN+rVV10 relaxation of a slab in our DFT code, 3 runs (80 to 236 atoms): 70 to 1,168 s each on 16 vCPUs (AMD EPYC, Intel Xeon).", "r²SCAN+rVV10 single point of a slab in our DFT code, 3 runs (80 to 236 atoms): 45 to 295 s each on 16 vCPUs (AMD EPYC)."]}